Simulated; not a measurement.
{"material": "R-3m PtTe(0001) on P-3m1 ZrS₂(0001)", "family": "metals on semiconductors and insulators", "design": {"substrate": "ZrS2", "film": "PtTe", "fit": 1}, "method": "One abrupt interface between two stoichiometric slabs in vacuum, at 0 K, with the film strained to the substrate. Indices are on the axes of each space group's standard setting. Each crystal was relaxed beforehand in r²SCAN+rVV10 in VASP. The learned potential PET-MAD ranked its faces and endings, and with D3 chose the arrangement, and but for magnetic metals and some other magnets set the film's thinning and inner displacements and each slab's far face, which DFT holds as they are. r²SCAN+rVV10 in our DFT code (PAW, 480 eV, dipole correction) relaxed up to 6 Å on each side of the interface, and the same atoms of each slab alone, for up to three pairs of endings. The values are those of the pair with the highest work of separation less the cost of its two cuts, which is the potential's less what the bare slabs gain in DFT. Band edges are those of the unstrained bulk crystals in HSE06, plus any spin–orbit shift from r²SCAN in VASP, lined up by the atoms' potentials in each slab's middle, and followed to the interface along any field there.", "check_against_measurements": {"summary": "The barriers were compared with published measurements on 249 pairs, whatever face was measured and with a pair's two barriers related by its measured gap, and were 0.45 eV off for electrons and 0.53 for holes (root mean square), with the largest misses on wide gaps. Their differences between two substrates under one metal beat predicting none, though for electrons only narrowly without the gaps of over 5 eV, but those between two metals on one substrate didn't: they were 0.44 eV off against 0.38, though 70% of those measured at 0.2 eV or more had the right sign. The works were compared with those of 62 pairs, mostly from liquid drops on ceramics or glass and then raised by 28% (the median by which the solid metals' calculated surface energies exceed their liquids' measured surface tensions), and were 0.76 J/m² too high on average, most of all on nitrides, SiC and diamond, and their differences were worse than predicting none (1.04 against 0.54 J/m²). The dipole is unchecked. Where two metals' barriers were calculated to differ by 0.65 eV or more, the measured difference was typically a third of that, so a ranking of metals is the calculation's, and may not hold in real contacts. The 25 electron barriers that were calculated at 0.6 eV or less, with 1.5 eV or more for holes, were 0.5 eV too low on average. About a fifth of the library was added after this comparison: most of its magnets, ordered alloys and semimetals, every crystal of over 24 atoms, and those with Pr, Nd or a noble gas. Eleven electron barriers with those metals, seven of them Cr's, were then 0.77 eV off, or 0.43 without Cr on BN, which was 2.2 eV too low. Three more were stopped unfinished.", "properties": {"electron barrier": {"bar": "missed, with an error in a change of substrate of 0.63 eV, against a bar of 0.40 and 1.31 for predicting no change", "least_change_taken_as_resolved": "0.65 eV"}, "hole barrier": {"bar": "missed, with an error in a change of substrate of 0.80 eV, against a bar of 0.40 and 1.71 for predicting no change", "least_change_taken_as_resolved": "0.8 eV"}}, "failed": {"a barrier's change between two metals on one substrate": "an error of 0.44 eV, against a bar of 0.40 and 0.38 for predicting no change", "work of separation": "an error in a change of 1.04 J/m², against a bar of 0.45 and 0.54 for predicting no change"}}, "known_limit": "Against measurements of liquid metals on crystals with a gap, this method's works of separation did worse than predicting no change. They are those of ideal, clean faces, and can be many times the measured ones, above all on diamond, SiC and nitrides.", "warnings": ["Nothing tests how far the two crystals would react in time, or whether this interface could be grown. Other faces, endings or oxygen contents can give very different values."], "caution": "Some of these results are doubtful; see the notes after them.", "substrate": {"formula": "ZrS2", "space_group": "P-3m1", "lattice_lengths_A": [3.678, 3.678, 5.856], "face": "(0001)", "cells_in_the_ending": 1, "outer_planes_before_relaxing": "S, Zr at 1.4 Å, S at 2.9 Å", "on_the_relaxed_bare_face": "each element's outermost atom lies at a depth of 0.0 Å for S and 1.4 Å for Zr", "hse06_gap_eV": 1.67, "r2scan_rvv10_gap_without_spin_orbit_coupling_eV": 1.17, "spin_orbit_coupling_included": true, "bare_ionisation_energy_eV": 6.84, "bare_electron_affinity_eV": 5.17}, "film": {"formula": "PtTe", "space_group": "R-3m", "lattice_lengths_A": [3.96, 3.96, 20.328], "face": "(0001)", "cells_in_the_ending": 1, "outer_planes_before_relaxing": "Te, Pt at 1.2 Å, Pt at 2.7 Å", "on_the_relaxed_bare_face": "each element's outermost atom lies at a depth of 0.0 Å for Te and 1.3 Å for Pt", "note": "The lattice lengths are the unstrained crystal's, and the bare levels the strained film's.", "bare_work_function_eV": 4.71}, "fit": "12 cells of PtTe(0001) on 13 of ZrS₂(0001), with [1-100] along [7-5-20], in 152.3 Å² and 252 atoms; the film is strained by −3.3% and −3.3% in the plane and +4.9% along its normal", "values": {"electron_barrier_eV": 0.24, "hole_barrier_eV": 1.44, "work_of_separation_J_per_m2": 0.33, "shortest_distance_across_A": 3.38, "interface_dipole_eV": -0.7}, "standard_errors": {"electron_barrier_eV": 0.2, "hole_barrier_eV": 0.2, "interface_dipole_eV": 0.2}, "definitions": {"electron_barrier_eV": "The substrate's conduction edge less the Fermi level.", "hole_barrier_eV": "The Fermi level less the substrate's valence edge.", "work_of_separation_J_per_m2": "The energy to part the interface into two relaxed slabs, with the film still strained.", "shortest_distance_across_A": "The shortest distance between an atom of the substrate and one of the film.", "interface_dipole_eV": "How far joining raises the film's levels against the substrate's, from where a common vacuum level puts them.", "standard_errors": "Rough allowances for tied endings, a field in a slab, charge in r²SCAN's bands or a semimetal's gap on the k-mesh. They aren't statistical, and leave out the method's own error."}, "search": ["the learned potential PET-MAD, with D3's dispersion, relaxed 32 placings, and has a work of separation of 0.44 J/m² for this one", "ZrS₂ ends, before relaxing and in one cell of its face, in S, Zr at 1.4 Å, S at 2.9 Å", "PtTe ends, before relaxing and in one cell of its face, in Te, Pt at 1.2 Å, Pt at 2.7 Å"], "other_endings": [], "bonding": "shortest distance across 3.38 Å (Te–S, the film's atom first); contacts within 1.17 times their covalent radii and 0.7 Å of both atoms' shortest: none", "structure": {"cell_A": [[-3.678, 12.741, 0.0], [-9.195, -9.555, 0.0], [0.0, 0.0, 48.0]], "symbols": "S Zr S S Zr S S Zr S S Zr S S Zr S S Zr S S Zr S S Zr S S Zr S S Zr S S Zr S S Zr S S Zr S S Zr S S Zr S S Zr S S Zr S S Zr S S Zr S S Zr S S Zr S S Zr S S Zr S S Zr S S Zr S S Zr S S Zr S S Zr S S Zr S S Zr S S Zr S S Zr S S Zr S S Zr S S Zr S S Zr S S Zr S S Zr S S Zr S S Zr S S Zr S S Zr S S Zr S S Zr S S Zr S S Zr S S Zr S S Zr S S Zr S S Zr S S Zr S S Zr S Te Pt Pt Te Te Pt Pt Te Te Pt Pt Te Te Pt Pt Te Te Pt Pt Te Te Pt Pt Te Te Pt Pt Te Te Pt Pt Te Te Pt Pt Te Te Pt Pt Te Te Pt Pt Te Te Pt Pt Te Te Pt Pt Te Te Pt Pt Te Te Pt Pt Te Te Pt Pt Te Te Pt Pt Te Te Pt Pt Te Te Pt Pt Te Te Pt Pt Te Te Pt Pt Te Te Pt Pt Te Te Pt Pt Te Te Pt Pt Te", "substrate_atoms": 156, "positions_from_the_learned_potential_A": [[-5.52, -5.32, 6.64], [-7.36, -6.38, 8.08], [-7.36, -4.25, 9.51], [-5.52, -5.31, 12.44], [-7.36, -6.37, 13.88], [-7.36, -4.25, 15.32], [-5.52, -5.31, 18.29], [-7.36, -6.37, 19.73], [-7.36, -4.25, 21.17], [-5.52, -5.28, 24.09], [-7.35, -6.35, 25.51], [-7.33, -4.24, 27.0], [-7.36, -2.13, 6.64], [-9.2, -3.2, 8.08], [-9.19, -1.07, 9.51], [-7.36, -2.12, 12.44], [-9.19, -3.19, 13.88], [-9.19, -1.06, 15.32], [-7.36, -2.12, 18.29], [-9.19, -3.19, 19.73], [-9.19, -1.06, 21.17], [-7.36, -2.13, 24.12], [-9.19, -3.18, 25.56], [-9.21, -1.04, 27.0], [-9.2, 1.05, 6.64], [-11.04, -0.01, 8.08], [-11.03, 2.12, 9.51], [-9.19, 1.06, 12.44], [-11.03, 0.0, 13.88], [-11.03, 2.12, 15.32], [-9.19, 1.06, 18.29], [-11.03, 0.0, 19.73], [-11.03, 2.12, 21.17], [-9.21, 1.05, 24.09], [-11.04, 0.01, 25.53], [-11.04, 2.16, 26.96], [-3.68, -2.13, 6.64], [-5.52, -3.2, 8.08], [-5.52, -1.07, 9.51], [-3.68, -2.12, 12.44], [-5.52, -3.19, 13.88], [-5.52, -1.06, 15.32], [-3.68, -2.12, 18.29], [-5.52, -3.19, 19.73], [-5.52, -1.06, 21.17], [-3.67, -2.12, 24.11], [-5.51, -3.18, 25.53], [-5.53, -1.06, 27.0], [-5.52, 1.05, 6.64], [-7.36, -0.01, 8.08], [-7.36, 2.12, 9.51], [-5.52, 1.06, 12.44], [-7.36, 0.0, 13.88], [-7.36, 2.12, 15.32], [-5.52, 1.06, 18.29], [-7.36, 0.0, 19.73], [-7.36, 2.12, 21.17], [-5.52, 1.04, 24.1], [-7.37, 0.0, 25.52], [-7.38, 2.14, 26.93], [-7.36, 4.24, 6.64], [-9.2, 3.17, 8.08], [-9.19, 5.3, 9.51], [-7.36, 4.25, 12.44], [-9.19, 3.19, 13.88], [-9.19, 5.31, 15.32], [-7.36, 4.25, 18.29], [-9.19, 3.19, 19.73], [-9.19, 5.31, 21.17], [-7.35, 4.25, 24.06], [-9.2, 3.19, 25.47], [-9.17, 5.32, 26.92], [-1.84, 1.05, 6.64], [-3.68, -0.01, 8.08], [-3.68, 2.12, 9.51], [-1.84, 1.06, 12.44], [-3.68, 0.0, 13.88], [-3.68, 2.12, 15.32], [-1.84, 1.06, 18.29], [-3.68, 0.0, 19.73], [-3.68, 2.12, 21.17], [-1.85, 1.07, 24.11], [-3.68, 0.0, 25.54], [-3.7, 2.12, 26.99], [-3.68, 4.24, 6.64], [-5.52, 3.17, 8.08], [-5.52, 5.3, 9.51], [-3.68, 4.25, 12.44], [-5.52, 3.19, 13.88], [-5.52, 5.31, 15.32], [-3.68, 4.25, 18.29], [-5.52, 3.19, 19.73], [-5.52, 5.31, 21.17], [-3.66, 4.25, 24.1], [-5.52, 3.18, 25.49], [-5.52, 5.29, 26.95], [-5.52, 7.42, 6.64], [-7.36, 6.36, 8.08], [-7.36, 8.49, 9.51], [-5.52, 7.43, 12.44], [-7.36, 6.37, 13.88], [-7.36, 8.49, 15.32], [-5.52, 7.43, 18.29], [-7.36, 6.37, 19.73], [-7.36, 8.49, 21.17], [-5.49, 7.45, 24.1], [-7.34, 6.37, 25.48], [-7.33, 8.48, 26.97], [-11.03, 4.24, 6.64], [-3.68, 12.73, 8.08], [-9.19, -7.44, 9.51], [-11.03, 4.25, 12.44], [0.0, 0.0, 13.88], [-9.19, -7.43, 15.32], [-11.03, 4.25, 18.29], [0.0, 0.0, 19.73], [-9.19, -7.43, 21.17], [-11.06, 4.27, 24.08], [-9.2, -9.54, 25.52], [-9.18, -7.41, 26.98], [-9.2, -5.32, 6.64], [-1.84, 3.17, 8.08], [-1.84, 5.3, 9.51], [-9.19, -5.31, 12.44], [-1.84, 3.19, 13.88], [-1.84, 5.31, 15.32], [-9.19, -5.31, 18.29], [-1.84, 3.19, 19.73], [-1.84, 5.31, 21.17], [-9.2, -5.29, 24.12], [-1.84, 3.19, 25.54], [-1.84, 5.31, 27.02], [-11.03, -2.13, 6.64], [-3.68, 6.36, 8.08], [-3.68, 8.49, 9.51], [-11.03, -2.12, 12.44], [-3.68, 6.37, 13.88], [-3.68, 8.49, 15.32], [-11.03, -2.12, 18.29], [-3.68, 6.37, 19.73], [-3.68, 8.49, 21.17], [-11.03, -2.12, 24.12], [-3.67, 6.37, 25.54], [-3.67, 8.5, 27.0], [-3.68, 10.61, 6.64], [-5.52, 9.54, 8.08], [-1.84, -1.07, 9.51], [-3.68, 10.62, 12.44], [-5.52, 9.56, 13.88], [-1.84, -1.06, 15.32], [-3.68, 10.62, 18.29], [-5.52, 9.56, 19.73], [-1.84, -1.06, 21.17], [-3.68, 10.63, 24.11], [-5.51, 9.56, 25.54], [-1.83, -1.05, 27.01], [-2.46, 1.3, 41.36], [-3.08, 3.42, 40.01], [-4.61, 1.83, 38.47], [-5.22, 3.96, 37.12], [-3.09, 3.43, 34.35], [-4.61, 1.84, 32.98], [-2.47, 1.32, 31.43], [-3.07, 3.46, 30.12], [-7.06, -3.48, 41.36], [-7.67, -1.35, 40.01], [-9.21, -2.95, 38.47], [-9.82, -0.82, 37.12], [-7.66, -1.37, 34.37], [-9.21, -2.96, 33.04], [-7.09, -3.5, 31.47], [-7.65, -1.37, 30.12], [-3.38, -2.42, 41.36], [-4.0, -0.29, 40.01], [-5.53, -1.88, 38.47], [-6.14, 0.24, 37.12], [-3.99, -0.3, 34.31], [-5.53, -1.91, 32.98], [-3.4, -2.42, 31.42], [-3.98, -0.28, 30.09], [-3.38, 11.39, 41.36], [-0.32, 0.77, 40.01], [-1.85, -0.82, 38.47], [-2.46, 1.3, 37.12], [-0.33, 0.76, 34.33], [-1.85, -0.83, 32.95], [-3.37, 11.36, 31.44], [-0.32, 0.74, 30.11], [-7.98, -7.19, 41.36], [-8.59, -5.07, 40.01], [-0.93, 2.89, 38.47], [-1.54, 5.02, 37.12], [-8.61, -5.09, 34.38], [-0.95, 2.89, 33.0], [-8.02, -7.21, 31.46], [-8.63, -5.09, 30.12], [-7.98, 6.61, 41.36], [-4.92, -4.01, 40.01], [-6.45, -5.6, 38.47], [-7.06, -3.48, 37.12], [-4.93, -4.03, 34.34], [-6.48, -5.62, 33.01], [-8.01, 6.62, 31.47], [-4.96, -4.01, 30.12], [-4.3, 7.67, 41.36], [-4.92, 9.79, 40.01], [-6.45, 8.2, 38.47], [-3.38, -2.41, 37.12], [-4.92, 9.8, 34.32], [-6.46, 8.21, 32.98], [-4.29, 7.69, 31.47], [-4.92, 9.79, 30.1], [-8.9, 2.89, 41.36], [-9.51, 5.02, 40.01], [-11.05, 3.42, 38.47], [-7.98, -7.19, 37.12], [-9.52, 5.0, 34.35], [-11.05, 3.4, 32.99], [-8.88, 2.87, 31.48], [-9.54, 4.99, 30.16], [-5.22, 3.95, 41.36], [-5.84, 6.08, 40.01], [-7.37, 4.49, 38.47], [-7.98, 6.61, 37.12], [-5.85, 6.09, 34.35], [-7.37, 4.49, 33.0], [-5.21, 4.0, 31.47], [-5.85, 6.12, 30.15], [-1.55, 5.02, 41.36], [-2.16, 7.14, 40.01], [-3.69, 5.55, 38.47], [-4.3, 7.67, 37.12], [-2.16, 7.15, 34.38], [-3.69, 5.58, 33.02], [-1.55, 5.04, 31.49], [-2.15, 7.15, 30.12], [-9.82, -0.82, 41.36], [-10.43, 1.3, 40.01], [-2.77, 9.26, 38.47], [-3.38, 11.39, 37.12], [-10.41, 1.29, 34.35], [-2.75, 9.26, 33.0], [-9.79, -0.85, 31.49], [-10.4, 1.26, 30.14], [-6.14, 0.24, 41.36], [-6.75, 2.36, 40.01], [-8.29, 0.77, 38.47], [-8.9, 2.89, 37.12], [-6.74, 2.37, 34.35], [-8.26, 0.75, 33.01], [-6.12, 0.22, 31.45], [-6.72, 2.37, 30.16]], "relaxed_positions_A": [[-5.52, -5.32, 6.64], [-7.36, -6.38, 8.08], [-7.36, -4.25, 9.51], [-5.52, -5.31, 12.44], [-7.36, -6.37, 13.88], [-7.36, -4.25, 15.32], [-5.52, -5.31, 18.29], [-7.36, -6.37, 19.73], [-7.36, -4.25, 21.17], [-5.51, -5.28, 24.07], [-7.35, -6.36, 25.5], [-7.34, -4.25, 26.98], [-7.36, -2.13, 6.64], [-9.2, -3.2, 8.08], [-9.19, -1.07, 9.51], [-7.36, -2.12, 12.44], [-9.19, -3.19, 13.88], [-9.19, -1.06, 15.32], [-7.36, -2.12, 18.29], [-9.19, -3.19, 19.73], [-9.19, -1.06, 21.17], [-7.36, -2.13, 24.09], [-9.19, -3.18, 25.54], [-9.2, -1.05, 26.98], [-9.2, 1.05, 6.64], [-11.04, -0.01, 8.08], [-11.03, 2.12, 9.51], [-9.19, 1.06, 12.44], [-11.03, 0.0, 13.88], [-11.03, 2.12, 15.32], [-9.19, 1.06, 18.29], [-11.03, 0.0, 19.73], [-11.03, 2.12, 21.17], [-9.21, 1.05, 24.07], [-11.04, 0.01, 25.52], [-11.03, 2.15, 26.95], [-3.68, -2.13, 6.64], [-5.52, -3.2, 8.08], [-5.52, -1.07, 9.51], [-3.68, -2.12, 12.44], [-5.52, -3.19, 13.88], [-5.52, -1.06, 15.32], [-3.68, -2.12, 18.29], [-5.52, -3.19, 19.73], [-5.52, -1.06, 21.17], [-3.67, -2.12, 24.1], [-5.51, -3.18, 25.52], [-5.53, -1.06, 26.98], [-5.52, 1.05, 6.64], [-7.36, -0.01, 8.08], [-7.36, 2.12, 9.51], [-5.52, 1.06, 12.44], [-7.36, 0.0, 13.88], [-7.36, 2.12, 15.32], [-5.52, 1.06, 18.29], [-7.36, 0.0, 19.73], [-7.36, 2.12, 21.17], [-5.51, 1.05, 24.08], [-7.36, 0.0, 25.51], [-7.37, 2.13, 26.93], [-7.36, 4.24, 6.64], [-9.2, 3.17, 8.08], [-9.19, 5.3, 9.51], [-7.36, 4.25, 12.44], [-9.19, 3.19, 13.88], [-9.19, 5.31, 15.32], [-7.36, 4.25, 18.29], [-9.19, 3.19, 19.73], [-9.19, 5.31, 21.17], [-7.35, 4.25, 24.04], [-9.2, 3.19, 25.47], [-9.18, 5.31, 26.92], [-1.84, 1.05, 6.64], [-3.68, -0.01, 8.08], [-3.68, 2.12, 9.51], [-1.84, 1.06, 12.44], [-3.68, 0.0, 13.88], [-3.68, 2.12, 15.32], [-1.84, 1.06, 18.29], [-3.68, 0.0, 19.73], [-3.68, 2.12, 21.17], [-1.85, 1.07, 24.1], [-3.68, 0.0, 25.53], [-3.7, 2.13, 26.97], [-3.68, 4.24, 6.64], [-5.52, 3.17, 8.08], [-5.52, 5.3, 9.51], [-3.68, 4.25, 12.44], [-5.52, 3.19, 13.88], [-5.52, 5.31, 15.32], [-3.68, 4.25, 18.29], [-5.52, 3.19, 19.73], [-5.52, 5.31, 21.17], [-3.66, 4.25, 24.08], [-5.52, 3.18, 25.49], [-5.52, 5.3, 26.94], [-5.52, 7.42, 6.64], [-7.36, 6.36, 8.08], [-7.36, 8.49, 9.51], [-5.52, 7.43, 12.44], [-7.36, 6.37, 13.88], [-7.36, 8.49, 15.32], [-5.52, 7.43, 18.29], [-7.36, 6.37, 19.73], [-7.36, 8.49, 21.17], [-5.49, 7.45, 24.08], [-7.35, 6.37, 25.48], [-7.34, 8.48, 26.96], [-11.03, 4.24, 6.64], [-3.68, 12.73, 8.08], [-9.19, -7.44, 9.51], [-11.03, 4.25, 12.44], [0.0, 0.0, 13.88], [-9.19, -7.43, 15.32], [-11.03, 4.25, 18.29], [0.0, 0.0, 19.73], [-9.19, -7.43, 21.17], [-11.05, 4.26, 24.06], [-9.19, -9.54, 25.52], [-9.18, -7.41, 26.97], [-9.2, -5.32, 6.64], [-1.84, 3.17, 8.08], [-1.84, 5.3, 9.51], [-9.19, -5.31, 12.44], [-1.84, 3.19, 13.88], [-1.84, 5.31, 15.32], [-9.19, -5.31, 18.29], [-1.84, 3.19, 19.73], [-1.84, 5.31, 21.17], [-9.2, -5.29, 24.09], [-1.84, 3.19, 25.53], [-1.84, 5.31, 26.99], [-11.03, -2.13, 6.64], [-3.68, 6.36, 8.08], [-3.68, 8.49, 9.51], [-11.03, -2.12, 12.44], [-3.68, 6.37, 13.88], [-3.68, 8.49, 15.32], [-11.03, -2.12, 18.29], [-3.68, 6.37, 19.73], [-3.68, 8.49, 21.17], [-11.03, -2.12, 24.09], [-3.67, 6.37, 25.52], [-3.67, 8.49, 26.98], [-3.68, 10.61, 6.64], [-5.52, 9.54, 8.08], [-1.84, -1.07, 9.51], [-3.68, 10.62, 12.44], [-5.52, 9.56, 13.88], [-1.84, -1.06, 15.32], [-3.68, 10.62, 18.29], [-5.52, 9.56, 19.73], [-1.84, -1.06, 21.17], [-3.68, 10.62, 24.09], [-5.51, 9.56, 25.53], [-1.83, -1.05, 26.99], [-2.5, 1.31, 41.49], [-3.11, 3.43, 40.14], [-4.65, 1.84, 38.6], [-5.26, 3.96, 37.25], [-3.09, 3.43, 34.43], [-4.61, 1.84, 33.07], [-2.47, 1.31, 31.52], [-3.07, 3.45, 30.21], [-7.1, -3.47, 41.49], [-7.71, -1.35, 40.14], [-9.24, -2.94, 38.6], [-9.86, -0.81, 37.25], [-7.65, -1.36, 34.43], [-9.21, -2.95, 33.12], [-7.09, -3.49, 31.55], [-7.66, -1.37, 30.2], [-3.42, -2.41, 41.49], [-4.03, -0.29, 40.14], [-5.57, -1.88, 38.6], [-6.18, 0.25, 37.25], [-3.99, -0.3, 34.4], [-5.53, -1.9, 33.07], [-3.38, -2.41, 31.51], [-3.98, -0.29, 30.18], [-3.42, 11.39, 41.49], [-0.36, 0.78, 40.14], [-1.89, -0.82, 38.6], [-2.5, 1.31, 37.25], [-0.32, 0.76, 34.41], [-1.84, -0.82, 33.05], [-3.37, 11.38, 31.52], [-0.32, 0.75, 30.2], [-8.02, -7.19, 41.49], [-8.63, -5.06, 40.14], [-0.97, 2.9, 38.6], [-1.58, 5.02, 37.25], [-8.6, -5.08, 34.44], [-0.95, 2.9, 33.1], [-8.02, -7.2, 31.55], [-8.63, -5.08, 30.22], [-8.02, 6.61, 41.49], [-4.95, -4.0, 40.14], [-6.49, -5.59, 38.6], [-7.1, -3.47, 37.25], [-4.91, -4.02, 34.42], [-6.47, -5.61, 33.1], [-8.0, 6.62, 31.55], [-4.95, -4.01, 30.21], [-4.34, 7.68, 41.49], [-4.95, 9.8, 40.14], [-6.49, 8.21, 38.6], [-3.42, -2.41, 37.25], [-4.91, 9.8, 34.4], [-6.45, 8.21, 33.07], [-4.28, 7.69, 31.54], [-4.91, 9.8, 30.19], [-8.94, 2.9, 41.49], [-9.55, 5.02, 40.14], [-11.08, 3.43, 38.6], [-8.02, -7.18, 37.25], [-9.52, 5.01, 34.44], [-11.04, 3.42, 33.08], [-8.89, 2.88, 31.55], [-9.54, 5.0, 30.26], [-5.26, 3.96, 41.49], [-5.87, 6.08, 40.14], [-7.4, 4.49, 38.6], [-8.02, 6.62, 37.25], [-5.85, 6.09, 34.43], [-7.37, 4.49, 33.09], [-5.22, 3.98, 31.55], [-5.84, 6.11, 30.25], [-1.58, 5.02, 41.49], [-2.19, 7.15, 40.14], [-3.73, 5.55, 38.6], [-4.34, 7.68, 37.25], [-2.16, 7.15, 34.44], [-3.7, 5.57, 33.11], [-1.56, 5.03, 31.57], [-2.14, 7.15, 30.2], [-9.86, -0.82, 41.49], [-10.47, 1.31, 40.14], [-2.81, 9.27, 38.6], [-3.42, 11.4, 37.25], [-10.41, 1.3, 34.43], [-2.75, 9.27, 33.09], [-9.8, -0.84, 31.55], [-10.4, 1.27, 30.22], [-6.18, 0.24, 41.49], [-6.79, 2.37, 40.14], [-8.32, 0.78, 38.6], [-8.94, 2.9, 37.25], [-6.75, 2.37, 34.43], [-8.27, 0.76, 33.09], [-6.13, 0.22, 31.53], [-6.73, 2.37, 30.24]], "largest_force_eV_per_A": 0.015}, "notes_on_the_results": {"warnings": ["The Fermi level has reached r²SCAN's own conduction band, whose carriers hold it back, so the barriers are less sure. The edges are read just behind the relaxed atoms."]}, "run_times": ["structure search with the learned potential PET-MAD and D3 (252 atoms): 208 s on 16 vCPUs (Intel Xeon).", "r²SCAN+rVV10 potentials and edges of a bulk crystal in our DFT code (3 atoms): 11 s on 16 vCPUs (Intel Xeon).", "HSE06 band edges of a bulk crystal in our DFT code (3 atoms): 8 s on 16 vCPUs (AMD EPYC).", "r²SCAN+rVV10 relaxation of a slab in our DFT code, 3 runs (96 to 252 atoms): 111 to 967 s each on 16 vCPUs (AMD EPYC).", "r²SCAN+rVV10 single point of a slab in our DFT code, 3 runs (96 to 252 atoms): 93 to 495 s each on 16 vCPUs (AMD EPYC, Intel Xeon)."]}